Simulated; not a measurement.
{"material": "Pnma Sb₂S₃(100) on I-42m Cu₂ZnGeS₄(001)", "family": "junctions of semiconductors and insulators", "design": {"substrate": "Cu2ZnGeS4", "film": "Sb2S3", "fit": 1}, "method": "One abrupt interface between two stoichiometric slabs in vacuum, at 0 K, with the film strained to the substrate. Indices are on the axes of each space group's standard setting. Each crystal was relaxed beforehand in r²SCAN+rVV10 in VASP. The learned potential PET-MAD ranked its faces and endings, and with D3 chose the arrangement, and but for magnetic metals and some other magnets set the film's thinning and inner displacements and each slab's far face, which DFT holds as they are. r²SCAN+rVV10 in our DFT code (PAW, 480 eV, dipole correction) relaxed up to 6 Å on each side of the interface, and the same atoms of each slab alone, for up to three pairs of endings. The values are those of the pair with the highest work of separation less the cost of its two cuts, which is the potential's less what the bare slabs gain in DFT. Band edges are those of the unstrained bulk crystals in HSE06, plus any spin–orbit shift from r²SCAN in VASP, lined up by the atoms' potentials in each slab's middle, and followed to the interface along any field there.", "check_against_measurements": {"summary": "The valence offsets were compared with published measurements on 103 pairs, whatever face was measured, and the conduction offsets on 40, many of them derived from measured gaps. They were 0.91 and 0.93 eV off (root mean square). Half of the valence offsets were within 0.38 eV, but 19 missed by over 1 eV, and the worst by 3.9 eV. Sorted afterwards, those with a face that is said to be made neutral by a partly filled plane, or with a warning of a field, did no better than predicting no change, and those with a gap of over 6 eV were about 1.2 eV off. The work and the dipole are unchecked. About a fifth of the library was added after this comparison: most of its magnets, ordered alloys and semimetals, every crystal of over 24 atoms, and those with Pr, Nd or a noble gas.", "properties": {"valence offset": {"bar": "missed, with a mean error in a change of 0.92 eV, against a bar of 0.35 and 1.76 for predicting no change", "least_change_taken_as_resolved": "0.95 eV"}, "conduction offset": {"bar": "missed, with a mean error in a change of 0.70 eV, against a bar of 0.35 and 1.42 for predicting no change", "least_change_taken_as_resolved": "0.95 eV"}}}, "warnings": ["Nothing tests how far the two crystals would react in time, or whether this interface could be grown. Other faces, endings or oxygen contents can give very different values."], "caution": "Some of these results are doubtful; see the notes after them.", "substrate": {"formula": "Cu2ZnGeS4", "space_group": "I-42m", "lattice_lengths_A": [5.262, 5.262, 10.58], "face": "(001)", "cells_in_the_ending": 1, "outer_planes_before_relaxing": "Cu, S₂ at 1.3 Å, ZnGe at 2.6 Å (the cut goes through a plane of Cu₂, and leaves it partly filled, with Cu)", "on_the_relaxed_bare_face": "each element's outermost atom lies at a depth of 0.0 Å for Cu, 0.3 Å for S, 1.6 Å for Zn and 1.7 Å for Ge", "hse06_gap_eV": 1.66, "r2scan_rvv10_gap_without_spin_orbit_coupling_eV": 0.8, "spin_orbit_coupling_included": true, "bare_ionisation_energy_eV": 5.42, "bare_electron_affinity_eV": 3.76}, "film": {"formula": "Sb2S3", "space_group": "Pnma", "lattice_lengths_A": [11.443, 3.839, 11.22], "face": "(100)", "cells_in_the_ending": 1, "outer_planes_before_relaxing": "S, SbS at 0.8 Å, SbS at 1.9 Å, SbS at 2.8 Å", "on_the_relaxed_bare_face": "each element's outermost atom lies at a depth of 0.0 Å for S and 0.7 Å for Sb", "note": "The lattice lengths are the unstrained crystal's, and the bare levels the strained film's.", "hse06_gap_eV": 1.78, "r2scan_rvv10_gap_without_spin_orbit_coupling_eV": 1.47, "spin_orbit_coupling_included": true, "bare_ionisation_energy_eV": 5.74, "bare_electron_affinity_eV": 3.96}, "fit": "2 cells of Sb₂S₃(100) on 3 of Cu₂ZnGeS₄(001), with [010] along [110], in 83.1 Å² and 200 atoms; the film is strained by −0.5% and −3.1% in the plane and +1.7% along its normal", "values": {"valence_offset_eV": -0.82, "conduction_offset_eV": -0.69, "work_of_separation_J_per_m2": 0.38, "shortest_distance_across_A": 2.23, "interface_dipole_eV": -0.49, "alignment": "staggered (type II), with the lower conduction edge in Sb₂S₃ and the higher valence edge in Cu₂ZnGeS₄"}, "standard_errors": {}, "definitions": {"valence_offset_eV": "The film's valence edge less the substrate's.", "conduction_offset_eV": "The film's conduction edge less the substrate's.", "work_of_separation_J_per_m2": "The energy to part the interface into two relaxed slabs, with the film still strained.", "shortest_distance_across_A": "The shortest distance between an atom of the substrate and one of the film.", "interface_dipole_eV": "How far joining raises the film's levels against the substrate's, from where a common vacuum level puts them."}, "search": ["the learned potential PET-MAD, with D3's dispersion, relaxed 32 placings, and has a work of separation of 0.43 J/m² for this one", "Cu₂ZnGeS₄ ends, before relaxing and in one cell of its face, in Cu, S₂ at 1.3 Å, ZnGe at 2.6 Å (the cut goes through a plane of Cu₂, and leaves it partly filled, with Cu)", "Sb₂S₃ ends, before relaxing and in one cell of its face, in S, SbS at 0.8 Å, SbS at 1.9 Å, SbS at 2.8 Å"], "other_endings": [], "bonding": "shortest distance across 2.23 Å (S–Cu, the film's atom first); contacts within 1.17 times their covalent radii and 0.7 Å of both atoms' shortest: S–Cu 2.4 per nm² at 2.23–2.33 Å", "structure": {"cell_A": [[5.262, 5.262, 0.0], [-10.525, 5.262, 0.0], [0.0, 0.0, 64.0]], "symbols": "Cu S S Zn Ge S S Cu Cu S S Zn Ge S S Cu Cu S S Zn Ge S S Cu Cu S S Zn Ge S S Cu Cu S S Zn Ge S S Cu Cu S S Zn Ge S S Cu Cu S S Zn Ge S S Cu Cu S S Zn Ge S S Cu Cu S S Zn Ge S S Cu Cu S S Zn Ge S S Cu Cu S S Zn Ge S S Cu Cu S S Zn Ge S S Cu Cu S S Zn Ge S S Cu Cu S S Zn Ge S S Cu Cu S S Zn Ge S S Cu S Sb S S Sb Sb S S Sb S S Sb S S Sb Sb S S Sb S S Sb S S Sb Sb S S Sb S S Sb S S Sb Sb S S Sb S S Sb S S Sb Sb S S Sb S S Sb S S Sb Sb S S Sb S S Sb S S Sb Sb S S Sb S S Sb S S Sb Sb S S Sb S", "substrate_atoms": 120, "positions_from_the_learned_potential_A": [[-2.64, 5.27, 7.48], [-4.04, 6.8, 7.74], [-6.49, 3.74, 7.74], [-5.27, 5.27, 9.07], [-2.63, 7.9, 9.12], [-3.9, 9.19, 10.47], [-1.36, 6.61, 10.47], [-5.26, 7.89, 11.75], [-2.63, 5.27, 11.77], [-6.54, 3.99, 13.07], [-3.99, 6.54, 13.07], [-2.63, 7.89, 14.41], [-5.26, 5.26, 14.41], [-1.28, 6.54, 15.76], [-3.99, 9.25, 15.76], [-2.63, 5.26, 17.06], [-5.26, 7.89, 17.06], [-3.91, 6.62, 18.36], [-6.62, 3.91, 18.36], [-5.26, 5.26, 19.7], [-2.63, 7.89, 19.7], [-3.91, 9.17, 21.05], [-1.36, 6.62, 21.05], [-5.26, 7.89, 22.35], [-2.63, 5.26, 22.35], [-6.54, 3.99, 23.65], [-3.99, 6.54, 23.65], [-2.63, 7.89, 24.99], [-5.26, 5.26, 24.99], [-1.28, 6.54, 26.34], [-3.99, 9.25, 26.34], [-2.61, 5.24, 27.63], [-5.23, 7.86, 27.66], [-3.87, 6.59, 28.95], [-6.61, 3.91, 28.94], [-5.23, 5.23, 30.32], [-2.61, 7.91, 30.3], [-4.05, 9.03, 31.6], [-1.24, 6.81, 31.72], [-8.3, 5.56, 32.3], [-7.9, 5.27, 7.48], [1.22, 1.54, 7.74], [-6.49, 9.0, 7.74], [-0.0, 0.0, 9.07], [2.63, 2.63, 9.12], [1.36, 3.93, 10.47], [-6.63, 6.61, 10.47], [0.0, 2.63, 11.75], [-7.89, 5.27, 11.77], [3.99, 3.99, 13.07], [1.28, 1.28, 13.07], [2.63, 2.63, 14.41], [-10.52, 5.26, 14.41], [-6.54, 6.54, 15.76], [1.28, 3.99, 15.76], [-7.89, 5.26, 17.06], [0.0, 2.63, 17.06], [1.36, 1.36, 18.36], [3.91, 3.91, 18.36], [0.0, 0.0, 19.7], [2.63, 2.63, 19.7], [1.36, 3.91, 21.05], [-6.62, 6.62, 21.05], [0.0, 2.63, 22.35], [-7.89, 5.26, 22.35], [3.99, 3.99, 23.65], [1.28, 1.28, 23.65], [2.63, 2.63, 24.99], [0.0, 0.0, 24.99], [-6.54, 6.54, 26.34], [1.28, 3.99, 26.34], [-7.88, 5.25, 27.63], [-0.02, 2.66, 27.66], [-9.17, 6.61, 28.9], [3.91, 3.91, 28.89], [-0.02, 0.02, 30.27], [2.62, 2.65, 30.24], [1.34, 3.82, 31.63], [-6.56, 6.69, 31.56], [3.04, 4.96, 32.44], [2.62, 5.27, 7.48], [1.22, 6.8, 7.74], [-1.23, 3.74, 7.74], [-0.0, 5.27, 9.07], [-2.63, 2.63, 9.12], [-3.9, 3.93, 10.47], [-1.36, 1.35, 10.47], [-5.26, 2.63, 11.75], [2.63, 5.27, 11.77], [-1.28, 3.99, 13.07], [1.28, 6.54, 13.07], [-2.63, 2.63, 14.41], [0.0, 5.26, 14.41], [-1.28, 1.28, 15.76], [-3.99, 3.99, 15.76], [2.63, 5.26, 17.06], [-5.26, 2.63, 17.06], [1.36, 6.62, 18.36], [-1.36, 3.91, 18.36], [0.0, 5.26, 19.7], [-2.63, 2.63, 19.7], [-3.91, 3.91, 21.05], [-1.36, 1.36, 21.05], [-5.26, 2.63, 22.35], [2.63, 5.26, 22.35], [-1.28, 3.99, 23.65], [1.28, 6.54, 23.65], [-2.63, 2.63, 24.99], [0.0, 5.26, 24.99], [-1.28, 1.28, 26.34], [-3.99, 3.99, 26.34], [2.62, 5.27, 27.63], [0.01, 7.89, 27.65], [1.34, 6.6, 28.95], [-1.37, 3.91, 28.98], [0.01, 5.27, 30.37], [-2.63, 2.58, 30.32], [-4.02, 3.72, 31.69], [-1.23, 1.47, 31.64], [-2.62, 5.26, 31.98], [-3.89, 4.01, 56.52], [1.23, 6.78, 55.8], [-7.26, 4.76, 55.78], [1.24, 4.14, 54.6], [-5.13, 5.26, 54.57], [-9.08, 6.57, 53.73], [0.59, 7.43, 53.53], [-6.77, 6.89, 52.69], [0.49, 4.89, 52.37], [0.45, 2.3, 51.66], [-4.84, 4.96, 50.68], [-7.4, 4.9, 50.01], [1.07, 6.94, 49.75], [-7.35, 7.47, 48.83], [-3.78, 3.9, 48.62], [0.27, 2.49, 47.94], [-6.7, 4.19, 47.74], [0.67, 4.72, 46.82], [-6.65, 6.76, 46.57], [1.33, 1.43, 45.89], [-3.94, 4.07, 44.85], [1.24, 6.75, 44.19], [-7.21, 4.72, 43.94], [1.2, 4.19, 43.02], [-4.99, 5.13, 42.79], [-9.05, 6.54, 42.13], [0.55, 7.47, 41.92], [-6.82, 6.94, 41.01], [0.5, 4.9, 40.75], [0.42, 2.33, 40.08], [-4.83, 4.93, 39.09], [-7.48, 4.95, 38.37], [1.07, 6.92, 38.06], [-7.32, 7.44, 37.23], [-3.93, 4.01, 36.98], [-0.1, 2.84, 36.44], [-6.66, 4.15, 36.14], [0.57, 4.79, 35.06], [-6.71, 6.85, 34.91], [-9.14, 6.58, 34.19], [-1.26, 6.64, 56.52], [-1.4, 4.14, 55.8], [-4.63, 7.39, 55.78], [-1.39, 1.51, 54.6], [-2.5, 7.89, 54.57], [-6.45, 9.2, 53.73], [-2.04, 4.8, 53.53], [-4.14, 9.52, 52.69], [-2.14, 2.26, 52.37], [3.08, 4.93, 51.66], [-2.21, 7.59, 50.68], [-4.77, 7.53, 50.01], [-1.56, 4.31, 49.75], [-4.72, 10.1, 48.83], [-1.15, 6.54, 48.62], [2.9, 5.12, 47.94], [-4.06, 6.82, 47.74], [-1.96, 2.09, 46.82], [-4.02, 9.39, 46.57], [3.96, 4.07, 45.89], [-1.31, 6.7, 44.85], [-1.39, 4.12, 44.19], [-4.57, 7.35, 43.94], [-1.43, 1.55, 43.02], [-2.36, 7.76, 42.79], [-6.42, 9.17, 42.13], [-2.08, 4.84, 41.92], [-4.19, 9.57, 41.01], [-2.13, 2.27, 40.75], [3.06, 4.96, 40.08], [-2.2, 7.58, 39.08], [-4.81, 7.54, 38.41], [-1.55, 4.29, 38.06], [-4.69, 10.05, 37.26], [-1.29, 6.69, 36.97], [2.6, 5.4, 36.4], [-4.0, 6.73, 36.19], [-2.06, 2.18, 35.07], [-4.05, 9.42, 34.97], [3.92, 4.11, 34.3]], "relaxed_positions_A": [[-2.64, 5.27, 7.48], [-4.04, 6.8, 7.74], [-6.49, 3.74, 7.74], [-5.27, 5.27, 9.07], [-2.63, 7.9, 9.12], [-3.9, 9.19, 10.47], [-1.36, 6.61, 10.47], [-5.26, 7.89, 11.75], [-2.63, 5.27, 11.77], [-6.54, 3.99, 13.07], [-3.99, 6.54, 13.07], [-2.63, 7.89, 14.41], [-5.26, 5.26, 14.41], [-1.28, 6.54, 15.76], [-3.99, 9.25, 15.76], [-2.63, 5.26, 17.06], [-5.26, 7.89, 17.06], [-3.91, 6.62, 18.36], [-6.62, 3.91, 18.36], [-5.26, 5.26, 19.7], [-2.63, 7.89, 19.7], [-3.91, 9.17, 21.05], [-1.36, 6.62, 21.05], [-5.26, 7.89, 22.35], [-2.63, 5.26, 22.35], [-6.54, 3.99, 23.65], [-3.99, 6.54, 23.65], [-2.63, 7.89, 24.99], [-5.26, 5.26, 24.99], [-1.28, 6.54, 26.34], [-3.99, 9.25, 26.34], [-2.62, 5.25, 27.63], [-5.24, 7.87, 27.64], [-3.88, 6.61, 28.95], [-6.61, 3.92, 28.94], [-5.23, 5.23, 30.32], [-2.6, 7.91, 30.3], [-4.05, 9.03, 31.61], [-1.22, 6.8, 31.72], [-8.31, 5.56, 32.3], [-7.9, 5.27, 7.48], [1.22, 1.54, 7.74], [-6.49, 9.0, 7.74], [-0.0, 0.0, 9.07], [2.63, 2.63, 9.12], [1.36, 3.93, 10.47], [-6.63, 6.61, 10.47], [0.0, 2.63, 11.75], [-7.89, 5.27, 11.77], [3.99, 3.99, 13.07], [1.28, 1.28, 13.07], [2.63, 2.63, 14.41], [-10.52, 5.26, 14.41], [-6.54, 6.54, 15.76], [1.28, 3.99, 15.76], [-7.89, 5.26, 17.06], [0.0, 2.63, 17.06], [1.36, 1.36, 18.36], [3.91, 3.91, 18.36], [0.0, 0.0, 19.7], [2.63, 2.63, 19.7], [1.36, 3.91, 21.05], [-6.62, 6.62, 21.05], [0.0, 2.63, 22.35], [-7.89, 5.26, 22.35], [3.99, 3.99, 23.65], [1.28, 1.28, 23.65], [2.63, 2.63, 24.99], [0.0, 0.0, 24.99], [-6.54, 6.54, 26.34], [1.28, 3.99, 26.34], [-7.89, 5.26, 27.63], [-0.02, 2.65, 27.65], [-9.17, 6.62, 28.9], [3.92, 3.92, 28.9], [-0.03, 0.03, 30.27], [2.62, 2.66, 30.24], [1.32, 3.82, 31.63], [-6.56, 6.7, 31.58], [3.01, 4.98, 32.43], [2.62, 5.27, 7.48], [1.22, 6.8, 7.74], [-1.23, 3.74, 7.74], [-0.0, 5.27, 9.07], [-2.63, 2.63, 9.12], [-3.9, 3.93, 10.47], [-1.36, 1.35, 10.47], [-5.26, 2.63, 11.75], [2.63, 5.27, 11.77], [-1.28, 3.99, 13.07], [1.28, 6.54, 13.07], [-2.63, 2.63, 14.41], [0.0, 5.26, 14.41], [-1.28, 1.28, 15.76], [-3.99, 3.99, 15.76], [2.63, 5.26, 17.06], [-5.26, 2.63, 17.06], [1.36, 6.62, 18.36], [-1.36, 3.91, 18.36], [0.0, 5.26, 19.7], [-2.63, 2.63, 19.7], [-3.91, 3.91, 21.05], [-1.36, 1.36, 21.05], [-5.26, 2.63, 22.35], [2.63, 5.26, 22.35], [-1.28, 3.99, 23.65], [1.28, 6.54, 23.65], [-2.63, 2.63, 24.99], [0.0, 5.26, 24.99], [-1.28, 1.28, 26.34], [-3.99, 3.99, 26.34], [2.62, 5.27, 27.63], [0.0, 7.89, 27.64], [1.34, 6.6, 28.94], [-1.37, 3.91, 28.97], [0.0, 5.27, 30.34], [-2.64, 2.59, 30.3], [-4.03, 3.72, 31.71], [-1.23, 1.48, 31.64], [-2.62, 5.25, 31.99], [-3.9, 4.01, 56.53], [1.23, 6.77, 55.81], [-7.27, 4.75, 55.79], [1.24, 4.13, 54.61], [-5.14, 5.25, 54.58], [-9.09, 6.56, 53.74], [0.58, 7.42, 53.54], [-6.77, 6.88, 52.7], [0.48, 4.88, 52.38], [0.44, 2.3, 51.67], [-4.84, 4.96, 50.69], [-7.4, 4.89, 50.02], [1.06, 6.94, 49.76], [-7.35, 7.47, 48.84], [-3.79, 3.9, 48.63], [0.26, 2.49, 47.95], [-6.7, 4.18, 47.75], [0.67, 4.72, 46.83], [-6.66, 6.75, 46.58], [1.32, 1.43, 45.91], [-3.95, 4.06, 44.86], [1.23, 6.75, 44.2], [-7.21, 4.71, 43.95], [1.2, 4.18, 43.03], [-5.0, 5.12, 42.81], [-9.06, 6.53, 42.14], [0.55, 7.46, 41.93], [-6.83, 6.94, 41.02], [0.5, 4.9, 40.76], [0.42, 2.33, 40.09], [-4.83, 4.92, 39.11], [-7.48, 4.95, 38.37], [1.08, 6.91, 38.09], [-7.32, 7.44, 37.21], [-3.91, 3.99, 37.01], [-0.07, 2.81, 36.4], [-6.67, 4.14, 36.16], [0.57, 4.8, 35.05], [-6.72, 6.86, 34.87], [-9.16, 6.6, 34.2], [-1.27, 6.64, 56.53], [-1.41, 4.14, 55.81], [-4.64, 7.38, 55.79], [-1.39, 1.5, 54.61], [-2.51, 7.88, 54.58], [-6.45, 9.19, 53.74], [-2.05, 4.79, 53.54], [-4.14, 9.51, 52.7], [-2.15, 2.25, 52.38], [3.07, 4.93, 51.67], [-2.21, 7.59, 50.69], [-4.77, 7.52, 50.02], [-1.57, 4.31, 49.76], [-4.72, 10.1, 48.84], [-1.16, 6.53, 48.63], [2.9, 5.12, 47.95], [-4.07, 6.82, 47.75], [-1.97, 2.09, 46.83], [-4.02, 9.38, 46.58], [3.95, 4.06, 45.91], [-1.32, 6.69, 44.86], [-1.4, 4.12, 44.2], [-4.58, 7.34, 43.95], [-1.44, 1.55, 43.03], [-2.37, 7.76, 42.81], [-6.43, 9.17, 42.14], [-2.08, 4.83, 41.93], [-4.2, 9.57, 41.02], [-2.14, 2.27, 40.76], [3.05, 4.96, 40.09], [-2.2, 7.58, 39.1], [-4.81, 7.53, 38.41], [-1.54, 4.28, 38.07], [-4.7, 10.05, 37.27], [-1.27, 6.67, 36.99], [2.63, 5.37, 36.36], [-4.0, 6.72, 36.22], [-2.06, 2.18, 35.07], [-4.07, 9.44, 34.95], [3.91, 4.12, 34.28]], "largest_force_eV_per_A": 0.075}, "notes_on_the_results": {"known_limit": "Our DFT code often warns that a k-mesh, which is shifted off Γ, lacks the crystal's symmetry. For 107 bulk crystals with that warning, the HSE06 gaps were within 0.1 eV of VASP's. Its effect on the slabs is untested. ", "warnings": ["Cu₂ZnGeS₄'s bare levels, and so the dipole, are those of its partly filled plane, and may be far from a real surface's. So may the line-up, where the crystals hardly bond."]}, "run_times": ["structure search with the learned potential PET-MAD and D3 (200 atoms): 564 s on 16 vCPUs (AMD EPYC).", "r²SCAN+rVV10 potentials and edges of a bulk crystal in our DFT code, 2 runs (8 to 20 atoms): 6 to 7 s each on 16 vCPUs (AMD EPYC).", "HSE06 band edges of a bulk crystal in our DFT code, 2 runs (8 to 20 atoms): 18 s each on 16 vCPUs (AMD EPYC).", "r²SCAN+rVV10 relaxation of a slab in our DFT code, 3 runs (80 to 200 atoms): 43 to 409 s each on 16 vCPUs (AMD EPYC).", "r²SCAN+rVV10 single point of a slab in our DFT code, 3 runs (80 to 200 atoms): 134 to 260 s each on 16 vCPUs (AMD EPYC, Intel Xeon)."]}